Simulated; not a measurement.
{"series": "Single impacts of Ar at 15 eV on Mo(110), along the normal, aimed at a point 0.1 Å from the highest atom of the first element in the host's formula", "what_changes": "the surface's ending or coverage, and with it the atoms at the aim", "about": "These values are gathered from the members' own records, and the series may have further members that aren't given here. A pair of members is compared in the methods that have both. The methods disagree on it if two put it in opposite orders, each by more than any stated margin, and it's otherwise too close to tell if one is within that margin. Signs are counted likewise. A percentage is null where the mean size is within the margin. Agreement between methods doesn't show that they're right.", "quantities": [{"quantity": "the share of its energy that the projectile takes away, in %", "methods_and_checks": [{"for": ["Mo(110), with half a layer of O in threefold hollows (2×1)"], "about": "Each value is from one trajectory of a neutral atom into a slab at rest, by Born–Oppenheimer dynamics in VASP in the functional that is named. It hasn't been checked against measurements. The periodic cells are small, which can change what leaves and the damage. Such cells were tested against much larger ones with Ar, on a learned potential. Where either cell lost an atom off its top, both lost as many in about 70%. The counts of broken bonds differed by 28% of their mean. Bonds are judged by distance."}, {"for": ["bare Mo(110)"], "about": "Each value is from one trajectory of a neutral atom into a slab at rest, by Born–Oppenheimer dynamics in VASP in the functional that is named. In r²SCAN this method passed our check against measured scattering and trapping of noble gases on Pt and W, which doesn't test damage or sputtering. The periodic cells are small, which can change what leaves and the damage. Such cells were tested against much larger ones with Ar, on a learned potential. Where either cell lost an atom off its top, both lost as many in about 70%. The counts of broken bonds differed by 28% of their mean. Bonds are judged by distance."}], "members": [{"member": "Mo(110), with half a layer of O in threefold hollows (2×1)", "note": "In r²SCAN: The Ar is reflected, and keeps 5.52 eV (36.8% of its energy). Nothing else leaves within 334 fs. No bond is left broken or new.", "r²SCAN": 36.8}, {"member": "bare Mo(110)", "note": "In r²SCAN: The Ar is reflected, and keeps 4.43 eV (29.6% of its energy). Nothing else leaves within 310 fs. No bond is left broken or new.", "r²SCAN": 29.6, "PBEsol": 28.4, "RPBE": 31.0}]}, {"quantity": "the projectile's greatest depth beneath the top layer of Mo atoms, in Å", "methods_and_checks": [{"for": ["Mo(110), with half a layer of O in threefold hollows (2×1)"], "about": "Each value is from one trajectory of a neutral atom into a slab at rest, by Born–Oppenheimer dynamics in VASP in the functional that is named. It hasn't been checked against measurements. That layer's height is the one above which the slab at rest has about one such atom per 30 Å²."}, {"for": ["bare Mo(110)"], "about": "Each value is from one trajectory of a neutral atom into a slab at rest, by Born–Oppenheimer dynamics in VASP in the functional that is named. In r²SCAN this method passed our check against measured scattering and trapping of noble gases on Pt and W, which doesn't test damage or sputtering. That layer's height is the one above which the slab at rest has about one such atom per 30 Å²."}], "members": [{"member": "Mo(110), with half a layer of O in threefold hollows (2×1)", "note": "Its highest Mo, which is bonded to 10 Mo and 2 O, lies 0.0 Å above that layer, and its highest atom of any kind 1.1 Å.", "r²SCAN": -1.62}, {"member": "bare Mo(110)", "note": "Its highest Mo, which is bonded to 10 Mo, lies 0.0 Å above that layer, and its highest atom of any kind 0.0 Å.", "r²SCAN": -1.54, "PBEsol": -1.53, "RPBE": -1.55}]}, {"quantity": "the greatest kinetic energy of any of the slab's atoms, in eV", "methods_and_checks": [{"for": ["Mo(110), with half a layer of O in threefold hollows (2×1)"], "about": "Each value is from one trajectory of a neutral atom into a slab at rest, by Born–Oppenheimer dynamics in VASP in the functional that is named. It hasn't been checked against measurements."}, {"for": ["bare Mo(110)"], "about": "Each value is from one trajectory of a neutral atom into a slab at rest, by Born–Oppenheimer dynamics in VASP in the functional that is named. In r²SCAN this method passed our check against measured scattering and trapping of noble gases on Pt and W, which doesn't test damage or sputtering."}], "members": [{"member": "Mo(110), with half a layer of O in threefold hollows (2×1)", "r²SCAN": 5.55}, {"member": "bare Mo(110)", "r²SCAN": 8.71, "PBEsol": 8.93, "RPBE": 8.45}]}, {"quantity": "the potential energy at the step with the greatest force on the projectile, in eV", "methods_and_checks": ["Single points in VASP on structures from one r²SCAN trajectory for each member, counted from the slab at rest and the projectile far away. All the methods share those structures, and what an impact leaves is partly chance, so their agreement doesn't make a jump between members a trend. No such energy has been checked against a measurement."], "members": [{"member": "Mo(110), with half a layer of O in threefold hollows (2×1)", "r²SCAN": 10.47, "r²SCAN+rVV10": 10.25, "PBEsol": 9.72, "RPBE": 11.2}, {"member": "bare Mo(110)", "r²SCAN": 11.45, "r²SCAN+rVV10": 11.25, "PBEsol": 10.67, "RPBE": 11.94}], "agreement": {"margin": 0.2, "all methods": {"on_each_member's_sign": {"agree": 2, "disagree": 0}, "on_each_pair's_order": {"agree": 1, "disagree": 0}}, "r²SCAN+rVV10 against r²SCAN": {"on_each_member's_sign": {"agree": 2, "disagree": 0}, "on_each_pair's_order": {"agree": 1, "disagree": 0}, "mean_difference": -0.21, "mean_absolute_difference_as_percent_of_the_mean_size": 1.9, "mean_absolute_difference_in_changes_between_members_as_percent_of_their_mean_size": 2.0}, "PBEsol against r²SCAN": {"on_each_member's_sign": {"agree": 2, "disagree": 0}, "on_each_pair's_order": {"agree": 1, "disagree": 0}, "mean_difference": -0.765, "mean_absolute_difference_as_percent_of_the_mean_size": 7.0, "mean_absolute_difference_in_changes_between_members_as_percent_of_their_mean_size": 3.1}, "RPBE against r²SCAN": {"on_each_member's_sign": {"agree": 2, "disagree": 0}, "on_each_pair's_order": {"agree": 1, "disagree": 0}, "mean_difference": 0.61, "mean_absolute_difference_as_percent_of_the_mean_size": 5.6, "mean_absolute_difference_in_changes_between_members_as_percent_of_their_mean_size": 24.5}}}]}